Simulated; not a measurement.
{"formula": "Y4Ni4Al", "space_group": "C2/m", "property": "orbital make-up of the electronic states", "method": {"name": "r²SCAN, with Löwdin's projections of the states", "program": "our DFT code", "known_error": "In our tests on 61 crystals, our DFT code and VASP agreed within 0.05 eV on a centre and 1 point on a share nine times in ten, but another choice of orbitals often changes a share by 10 to 60% of itself, and typically moves a centre by 0.1 eV, or by 0.3 for an early metal's d and 0.7 for a metal's p."}, "notes": ["Our DFT code projects the states on free atoms' orbitals, made orthogonal by Löwdin's method, and our own script averages over energy, so counts and shares are approximate.", "A shell's centre is the mean energy of the middle 80% of its filled states, over all its element's atoms, and its marks are the means around their 10% and 90% points. Its count includes its share of the bonds, so a formally empty shell has one too.", "Energies are from the Fermi level, and states are counted down to −12 eV, or −17 for Y 4d and Al 3p. A shell may have gaps between its marks, so its centre is a mean and needn't be a level. Weight in a distant band can pull a mark far out, and the centre too.", "Densities of states are of both spins, and are converged to about 5%, except beside narrow peaks and in dips. Those at the Fermi level are averaged over about 0.1 eV, so beside a steep edge they take in its tail.", "The rest of the states lies in shells that aren't named, such as most elements' outer s, or in no orbital, as between the atoms. Most metals' empty p shells aren't projected on, so their neighbours' counts and shares take in part of that weight.", "The d shell of Y is wide enough to take in part of the neighbours' states, so its weight in the filled states and at the Fermi level can be too high."], "structure": {"cell": {"a": 10.009, "b": 4.017, "c": 9.158, "beta": 108.67}, "sites": [["Y", "4i", 0.1072, 0, 0.3825], ["Y", "4i", 0.2393, 0, 0.8388], ["Ni", "4i", 0.4028, 0, 0.378], ["Ni", "4i", 0.464, 0, 0.1346], ["Al", "2a", 0, 0, 0]], "relaxed_in": "r²SCAN", "starting_structure": "a guess, made by putting other elements into a known structure and scaling its cell"}, "values": {"filled_shells": {"Y 4d": {"electrons_per_atom": 2.1, "centre_eV": -2.04, "lower_mark_eV": -4.0, "upper_mark_eV": -0.3}, "Ni 3d": {"electrons_per_atom": 8.9, "centre_eV": -1.99, "lower_mark_eV": -2.8, "upper_mark_eV": -1.1}, "Al 3p": {"electrons_per_atom": 2.5, "centre_eV": -2.63, "lower_mark_eV": -4.8, "upper_mark_eV": -0.3}}, "states_at_the_fermi_level_per_eV_per_atom": 0.79, "mean_states_per_eV_per_atom_in_ranges_from_the_fermi_level": {"−1.5 to 0 eV": 0.96, "−0.3 to 0 eV": 0.77, "0 to 0.3 eV": 0.85, "0 to 1.5 eV": 0.93}, "shares_at_the_fermi_level_percent": {"Y 4d": 47, "Ni 3d": 27, "Al 3p": 11, "the rest": 15}, "states_at_the_fermi_level_per_eV_per_atom_of_its_element": {"Y 4d": 0.83, "Ni 3d": 0.49, "Al 3p": 0.77}}, "ground_state": {"method": "r²SCAN", "program": "our DFT code", "energy_above_hull_meV_per_atom": 11, "magnetic_order": "none"}, "notes_on_the_results": {"notes": ["Within 1.5 eV of the Fermi level the density of states, per eV and atom and averaged over about 0.1 eV, is highest (2.06) at the lower end of that range. Within 1.5 eV of the Fermi level it is lowest (0.58) at −0.80 eV."]}, "run_times": {"this_property": ["Our DFT code, r²SCAN single point with density of states (9 atoms, 10×10×10 k-mesh, 18×18×18 k-mesh for the density of states): 3.1 min on 16 vCPUs (Intel Xeon)."]}}